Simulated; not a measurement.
{"formula": "CaY3Co8P8", "space_group": "P4/mmm", "property": "altermagnetism and spin splitting", "method": {"name": "r²SCAN", "program": "dft", "known_error": "Its classing of a given order agreed with a second analysis for all 137 antiferromagnets in our tests, so it is as sure as the calculated order and structure."}, "notes": ["These values belong to the calculated collinear order, which may well not be the real one, and another order would have others.", "The remaining notes are on the crystal's structure and ground state.", "r²SCAN can give a metal moments that are too large, or that the real one lacks, and can choose the wrong order."], "caution": "The crystal's structure or ground state is in some doubt; see the notes after the results.", "structure": {"cell": {"a": 3.838, "c": 18.724}, "sites": [["Ca", "1a", 0, 0, 0], ["Y", "1b", 0, 0, 0.5], ["Y", "2h", 0.5, 0.5, 0.2513], ["Co", "4i", 0, 0.5, 0.1266], ["Co", "4i", 0, 0.5, 0.3754], ["P", "2g", 0, 0, 0.1856], ["P", "2g", 0, 0, 0.3153], ["P", "2h", 0.5, 0.5, 0.0659], ["P", "2h", 0.5, 0.5, 0.4357]], "relaxed_in": "r²SCAN", "starting_structure": "a guess, made by putting other elements into another crystal's structure, and relaxing or resizing it with learned potentials"}, "values": {"is_altermagnet": false, "largest_spin_moment_within_a_sphere_μB": 0.87, "best_other_order_less_best_altermagnet_meV_per_magnetic_atom": -153}, "ground_state": {"method": "r²SCAN", "program": "dft", "energy_above_hull_meV_per_atom": 0, "magnetic_order": "antiferromagnetic", "kind_of_order_is_decided_in_this_method": false}, "notes_on_the_results": {"notes": ["In the calculated order, spins are parallel out to 3.84 Å, and opposed in all of the Co2–Co2 pairs at 4.67 Å and in none of the Co1–Co1 pairs at 4.74 Å. An element's sites are numbered as they come in the structure. The real crystal's pattern can be another.", "It isn't an altermagnet, since a translation takes one spin's atoms to the other's, which makes the two spins' bands the same at every k-point. Of the orders that were searched, the best altermagnet lies 153 meV per Co higher. That compares the best order of each sort on the structure and k-points of the search's rougher runs, and so leaves out what each gains by relaxing.", "The remaining notes are on the crystal's structure and ground state.", "The magnetic order is undecided, since the lowest states are too close to rank with confidence."]}}